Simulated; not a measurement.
{"formula": "BaSr3Nb4O12", "space_group": "P4/mmm", "property": "orbital make-up of the electronic states", "method": {"name": "r²SCAN, with Löwdin's projections of the states", "program": "our DFT code", "known_error": "In our tests on 61 crystals, our DFT code and VASP agreed within 0.05 eV on a centre and 1 point on a share nine times in ten, but another choice of orbitals often changes a share by 10 to 60% of itself, and typically moves a centre by 0.1 eV, or by 0.3 for an early metal's d and 0.7 for a metal's p."}, "notes": ["Our DFT code projects the states on free atoms' orbitals, made orthogonal by Löwdin's method, and our own script averages over energy, so counts and shares are approximate.", "A shell's centre is the mean energy of the middle 80% of its filled states, over all its element's atoms, and its marks are the means around their 10% and 90% points. Its count includes its share of the bonds, so a formally empty shell has one too.", "What a shell has below the lowest energy that is counted, as in the 2s bands of N, O and F, is left out, so its count can be short.", "Energies are from the Fermi level, and states are counted down to −12 eV, or −17 for Ba 5p. A shell may have gaps between its marks, so its centre is a mean and needn't be a level. Weight in a distant band can pull a mark far out, and the centre too.", "Densities of states are of both spins, and are converged to about 5%, except beside narrow peaks and in dips. Those at the Fermi level are averaged over about 0.1 eV, so beside a steep edge they take in its tail.", "The rest of the states lies in shells that aren't named, such as most elements' outer s, or in no orbital, as between the atoms. Most metals' empty p shells aren't projected on, so their neighbours' counts and shares take in part of that weight.", "The empty d shells of Ba and Sr are projected on for the shares, and not for the counts.", "The d shells of Ba and Sr are wide enough to take in part of the neighbours' states, so their weight at the Fermi level can be too high.", "These states are calculated without spin–orbit coupling, which would split Ba 5p."], "values": {"filled_shells": {"Ba 5p": {"electrons_per_atom": 5.9, "centre_eV": -14.22, "lower_mark_eV": -14.4, "upper_mark_eV": -12.5}, "Nb 4d": {"electrons_per_atom": 3.0, "centre_eV": -5.47, "lower_mark_eV": -8.3, "upper_mark_eV": -0.3}, "O 2p": {"electrons_per_atom": 5.0, "centre_eV": -6.05, "lower_mark_eV": -7.9, "upper_mark_eV": -4.6}}, "states_at_the_fermi_level_per_eV_per_atom": 0.25, "mean_states_per_eV_per_atom_in_ranges_from_the_fermi_level": {"−1.5 to 0 eV": 0.13, "−0.3 to 0 eV": 0.23, "0 to 0.3 eV": 0.27, "0 to 1.5 eV": 0.45}, "shares_at_the_fermi_level_percent": {"Nb 4d": 81, "O 2p": 13, "Sr 4d": 3, "Ba 5d": 1, "the rest": 2}, "states_at_the_fermi_level_per_eV_per_atom_of_its_element": {"Ba 5d": 0.054, "Sr 4d": 0.045, "Nb 4d": 1.0, "O 2p": 0.055}}, "structure": {"cell": {"a": 5.73, "c": 8.111}, "sites": [["Ba", "1a", 0, 0, 0], ["Sr", "1b", 0, 0, 0.5], ["Sr", "1c", 0.5, 0.5, 0], ["Sr", "1d", 0.5, 0.5, 0.5], ["Nb", "4i", 0, 0.5, 0.2518], ["O", "2e", 0, 0.5, 0.5], ["O", "2f", 0, 0.5, 0], ["O", "8r", 0.2519, 0.2519, 0.2536]], "relaxed_in": "r²SCAN", "starting_structure": "a guess, made by putting other elements into another crystal's structure, and relaxing or resizing it with learned potentials"}, "ground_state": {"method": "r²SCAN", "program": "our DFT code", "energy_above_hull_meV_per_atom": 3, "magnetic_order": "none"}, "notes_on_the_results": {"notes": ["Within 1.5 eV of the Fermi level the density of states, per eV and atom and averaged over about 0.1 eV, is highest (0.87) at +1.35 eV. Unaveraged, it is under 0.002, as in a gap or a very light band, from about −4.03 to −1.18 eV.", "The remaining notes are on the crystal's structure and ground state.", "The crystal's relaxation began in space group Amm2 with 20 atoms in the primitive cell, and ended within 0.03 Å of the higher symmetry of space group P4/mmm."]}, "run_times": {"this_property": ["Our DFT code, r²SCAN single point with density of states, 2 runs (20 atoms, 180 k-points, 1,152-point k-mesh for the density of states): 58 to 91 s each on 16 vCPUs (AMD EPYC).", "Of these, the runs added for the analysis of the shells (methods run: r²SCAN) used 24 vCPU-minutes.", "Of these, the runs added for the analysis of the Fermi level (methods run: r²SCAN) used 15 vCPU-minutes.", "A calculation may also rest on runs that weren't added for it."]}}